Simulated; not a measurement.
{"material": "P2₁/c HfO₂(10-1) on Pmc2₁ AlInN₂(110) [wurtzite (10-10)]", "family": "junctions of semiconductors and insulators", "design": {"substrate": "AlInN2", "film": "HfO2", "fit": 1}, "method": "One abrupt interface between two stoichiometric slabs in vacuum, at 0 K, with the film strained to the substrate. Indices are on the axes of each space group's standard setting. Each crystal was relaxed beforehand in r²SCAN+rVV10 in VASP. The learned potential PET-MAD ranked its faces and endings, and with D3 chose the arrangement, and but for magnetic metals and some other magnets set the film's thinning and inner displacements and each slab's far face, which DFT holds as they are. r²SCAN+rVV10 in our DFT code (PAW, 480 eV, dipole correction) relaxed up to 6 Å on each side of the interface, and the same atoms of each slab alone, for up to three pairs of endings. The values are those of the pair with the highest work of separation less the cost of its two cuts, which is the potential's less what the bare slabs gain in DFT. Band edges are those of the unstrained bulk crystals in HSE06, plus any spin–orbit shift from r²SCAN in VASP, lined up by the atoms' potentials in each slab's middle, and followed to the interface along any field there.", "check_against_measurements": {"summary": "The valence offsets were compared with published measurements on 103 pairs, whatever face was measured, and the conduction offsets on 40, many of them derived from measured gaps. They were 0.91 and 0.93 eV off (root mean square). Half of the valence offsets were within 0.38 eV, but 19 missed by over 1 eV, and the worst by 3.9 eV. Sorted afterwards, those with a face that is said to be made neutral by a partly filled plane, or with a warning of a field, did no better than predicting no change, and those with a gap of over 6 eV were about 1.2 eV off. The work and the dipole are unchecked. About a fifth of the library was added after this comparison: most of its magnets, ordered alloys and semimetals, every crystal of over 24 atoms, and those with Pr, Nd or a noble gas.", "properties": {"valence offset": {"bar": "missed, with a mean error in a change of 0.92 eV, against a bar of 0.35 and 1.76 for predicting no change", "least_change_taken_as_resolved": "0.95 eV"}, "conduction offset": {"bar": "missed, with a mean error in a change of 0.70 eV, against a bar of 0.35 and 1.42 for predicting no change", "least_change_taken_as_resolved": "0.95 eV"}}}, "warnings": ["AlInN₂ is a small ordered cell, which stands for a crystal whose mixed atoms are usually disordered. Its gap and band edges may differ from a random one's by a few tenths of an eV.", "Nothing tests how far the two crystals would react in time, or whether this interface could be grown. Other faces, endings or oxygen contents can give very different values."], "caution": "Some of these results are doubtful; see the notes after them.", "substrate": {"formula": "AlInN2", "space_group": "Pmc2_1", "lattice_lengths_A": [3.288, 5.762, 5.368], "face": "(110)", "cells_in_the_ending": 1, "outer_planes_before_relaxing": "AlInN₂, AlInN₂ at 1.0 Å, AlInN₂ at 2.9 Å", "on_the_relaxed_bare_face": "each element's outermost atom lies at a depth of 0.0 Å for N, 0.0 Å for In and 0.3 Å for Al", "hse06_gap_eV": 2.51, "r2scan_rvv10_gap_without_spin_orbit_coupling_eV": 1.75, "spin_orbit_coupling_included": true, "bare_ionisation_energy_eV": 6.1, "bare_electron_affinity_eV": 3.58}, "film": {"formula": "HfO2", "space_group": "P2_1/c", "lattice_lengths_A": [5.093, 5.17, 5.267], "face": "(10-1)", "cells_in_the_ending": 1, "outer_planes_before_relaxing": "O, HfO at 0.7 Å, HfO at 1.1 Å, O₂ at 1.9 Å (the cut goes through a plane of O₂, and leaves it partly filled, with O)", "on_the_relaxed_bare_face": "each element's outermost atom lies at a depth of 0.0 Å for O and 1.0 Å for Hf", "note": "The lattice lengths are the unstrained crystal's, and the bare levels the strained film's.", "hse06_gap_eV": 5.67, "r2scan_rvv10_gap_without_spin_orbit_coupling_eV": 4.57, "spin_orbit_coupling_included": true, "bare_ionisation_energy_eV": 7.34, "bare_electron_affinity_eV": 1.67}, "fit": "1 cell of HfO₂(10-1) on 1 of AlInN₂(110), with [010] along [001], in 35.6 Å² and 116 atoms; the film is strained by +3.8% and −1.0% in the plane and −2.1% along its normal", "values": {"valence_offset_eV": -1.28, "conduction_offset_eV": 1.87, "work_of_separation_J_per_m2": 2.17, "shortest_distance_across_A": 1.84, "interface_dipole_eV": -0.04, "alignment": "straddling (type I), with the lower conduction edge in AlInN₂ and the higher valence edge in AlInN₂"}, "standard_errors": {}, "definitions": {"valence_offset_eV": "The film's valence edge less the substrate's.", "conduction_offset_eV": "The film's conduction edge less the substrate's.", "work_of_separation_J_per_m2": "The energy to part the interface into two relaxed slabs, with the film still strained.", "shortest_distance_across_A": "The shortest distance between an atom of the substrate and one of the film.", "interface_dipole_eV": "How far joining raises the film's levels against the substrate's, from where a common vacuum level puts them."}, "search": ["the learned potential PET-MAD, with D3's dispersion, relaxed 32 placings, and has a work of separation of 2.14 J/m² for this one", "AlInN₂ ends, before relaxing and in one cell of its face, in AlInN₂, AlInN₂ at 1.0 Å, AlInN₂ at 2.9 Å", "HfO₂ ends, before relaxing and in one cell of its face, in O, HfO at 0.7 Å, HfO at 1.1 Å, O₂ at 1.9 Å (the cut goes through a plane of O₂, and leaves it partly filled, with O)", "AlInN₂'s indices are on its ordered cell's axes, and its (110) is the (10-10) face of its parent wurtzite"], "other_endings": [], "bonding": "shortest distance across 1.84 Å (O–Al, the film's atom first); contacts within 1.17 times their covalent radii and 0.7 Å of both atoms' shortest: O–Al 2.8 per nm² at 1.84 Å, Hf–N 5.6 per nm² at 2.13–2.20 Å", "structure": {"cell_A": [[5.368, 0.0, 0.0], [0.0, 6.634, 0.0], [0.0, 0.0, 51.84]], "symbols": "N In Al N N Al In N N In Al N N Al In N N In Al N N Al In N N In Al N N Al In N N In Al N N Al In N N In Al N N Al In N N In Al N N Al In N O Hf O O Hf O O Hf O O Hf O O Hf O O Hf O O Hf O O Hf O O Hf O O Hf O O Hf O O Hf O O Hf O O Hf O O Hf O O Hf O O Hf O O Hf O O Hf O O Hf O", "substrate_atoms": 56, "positions_from_the_learned_potential_A": [[4.82, 4.43, 6.81], [2.78, 4.37, 6.84], [2.8, 0.99, 7.11], [4.52, 0.83, 6.8], [1.85, 6.12, 7.54], [5.33, 6.02, 7.61], [5.32, 2.57, 7.6], [2.12, 2.56, 7.77], [4.87, 6.08, 9.53], [2.69, 5.98, 9.6], [2.7, 2.61, 9.65], [4.57, 2.47, 9.66], [1.89, 1.12, 10.43], [5.37, 1.01, 10.51], [5.35, 4.24, 10.53], [2.16, 4.17, 10.6], [4.87, 1.07, 12.37], [2.69, 1.0, 12.41], [2.7, 4.24, 12.45], [4.57, 4.1, 12.53], [1.89, 2.76, 13.29], [0.01, 2.63, 13.37], [0.0, 5.87, 13.41], [2.19, 5.8, 13.45], [4.87, 2.69, 15.23], [2.69, 2.63, 15.26], [2.7, 5.87, 15.31], [4.57, 5.73, 15.38], [1.89, 4.39, 16.15], [0.01, 4.26, 16.23], [0.0, 0.86, 16.27], [2.19, 0.8, 16.31], [4.87, 4.32, 18.08], [2.69, 4.26, 18.12], [2.7, 0.86, 18.16], [4.57, 0.73, 18.24], [1.89, 6.02, 19.01], [0.01, 5.89, 19.08], [0.0, 2.49, 19.13], [2.19, 2.43, 19.16], [4.86, 5.92, 20.92], [2.68, 5.89, 21.0], [2.69, 2.5, 21.0], [4.57, 2.35, 21.09], [1.89, 1.04, 21.86], [0.02, 0.85, 21.88], [5.34, 4.11, 21.98], [2.15, 4.05, 22.03], [4.87, 0.84, 23.68], [2.67, 1.11, 23.85], [2.61, 4.17, 23.89], [4.49, 3.95, 23.97], [1.66, 2.79, 24.9], [5.17, 2.37, 24.78], [0.07, 5.68, 24.78], [2.23, 5.85, 24.69], [5.25, 5.51, 45.04], [0.11, 0.62, 44.08], [1.19, 2.5, 44.36], [4.06, 2.17, 44.09], [5.25, 3.91, 43.87], [4.75, 6.39, 42.52], [2.0, 0.35, 43.34], [2.48, 2.36, 42.67], [1.38, 4.3, 42.48], [3.9, 3.95, 42.26], [2.83, 5.82, 41.92], [3.2, 1.2, 41.15], [0.63, 2.16, 41.48], [0.17, 4.06, 40.61], [1.23, 6.0, 40.5], [4.01, 5.52, 40.16], [5.03, 0.86, 40.2], [4.49, 2.8, 39.42], [1.8, 3.86, 39.39], [2.39, 5.8, 38.7], [1.34, 1.11, 38.57], [3.91, 0.64, 38.3], [2.86, 2.58, 38.18], [3.44, 4.52, 37.49], [0.76, 5.58, 37.45], [0.17, 0.89, 36.77], [1.22, 2.84, 36.64], [4.02, 2.36, 36.37], [5.07, 4.31, 36.24], [4.49, 6.25, 35.56], [1.8, 0.67, 35.52], [2.39, 2.62, 34.83], [1.34, 4.56, 34.71], [3.91, 4.08, 34.43], [2.86, 6.03, 34.31], [3.44, 1.34, 33.62], [0.76, 2.4, 33.59], [0.17, 4.34, 32.9], [1.22, 6.29, 32.77], [4.02, 5.81, 32.5], [5.07, 1.12, 32.38], [4.49, 3.06, 31.69], [1.8, 4.12, 31.65], [2.4, 6.06, 30.96], [1.33, 1.37, 30.81], [3.91, 0.9, 30.55], [2.86, 2.86, 30.42], [3.47, 4.79, 29.78], [0.84, 5.86, 29.63], [0.16, 1.17, 29.0], [1.27, 3.05, 28.84], [4.03, 2.62, 28.63], [5.1, 4.55, 28.46], [4.42, 6.49, 27.88], [1.59, 1.0, 27.43], [2.46, 2.88, 26.94], [1.26, 4.78, 26.99], [3.86, 4.38, 26.74], [2.75, 6.15, 26.72], [3.94, 1.73, 26.0]], "relaxed_positions_A": [[4.82, 4.43, 6.81], [2.78, 4.37, 6.84], [2.8, 0.99, 7.11], [4.52, 0.83, 6.8], [1.85, 6.12, 7.54], [5.33, 6.02, 7.61], [5.32, 2.57, 7.6], [2.12, 2.56, 7.77], [4.87, 6.08, 9.53], [2.69, 5.98, 9.6], [2.7, 2.61, 9.65], [4.57, 2.47, 9.66], [1.89, 1.12, 10.43], [5.37, 1.01, 10.51], [5.35, 4.24, 10.53], [2.16, 4.17, 10.6], [4.87, 1.07, 12.37], [2.69, 1.0, 12.41], [2.7, 4.24, 12.45], [4.57, 4.1, 12.53], [1.89, 2.76, 13.29], [0.01, 2.63, 13.37], [0.0, 5.87, 13.41], [2.19, 5.8, 13.45], [4.87, 2.69, 15.23], [2.69, 2.63, 15.26], [2.7, 5.87, 15.31], [4.57, 5.73, 15.38], [1.89, 4.39, 16.15], [0.01, 4.26, 16.23], [0.0, 0.86, 16.27], [2.19, 0.8, 16.31], [4.87, 4.32, 18.08], [2.69, 4.26, 18.12], [2.7, 0.86, 18.16], [4.57, 0.73, 18.24], [1.89, 6.02, 19.01], [0.01, 5.89, 19.08], [0.0, 2.49, 19.13], [2.19, 2.43, 19.16], [4.86, 5.91, 20.92], [2.68, 5.9, 21.0], [2.68, 2.5, 21.01], [4.56, 2.34, 21.1], [1.89, 1.04, 21.86], [0.02, 0.84, 21.9], [5.34, 4.1, 22.0], [2.15, 4.05, 22.03], [4.87, 0.81, 23.71], [2.67, 1.11, 23.86], [2.61, 4.17, 23.89], [4.48, 3.94, 23.98], [1.66, 2.8, 24.91], [5.16, 2.35, 24.78], [0.07, 5.64, 24.85], [2.22, 5.85, 24.7], [5.25, 5.54, 45.03], [0.11, 0.65, 44.07], [1.19, 2.53, 44.35], [4.05, 2.2, 44.08], [5.24, 3.94, 43.86], [4.74, 6.42, 42.51], [1.99, 0.38, 43.33], [2.47, 2.39, 42.66], [1.38, 4.33, 42.47], [3.9, 3.98, 42.25], [2.83, 5.85, 41.9], [3.2, 1.23, 41.14], [0.62, 2.19, 41.46], [0.16, 4.09, 40.59], [1.22, 6.03, 40.49], [4.01, 5.55, 40.14], [5.03, 0.89, 40.19], [4.48, 2.83, 39.41], [1.8, 3.89, 39.38], [2.38, 5.83, 38.69], [1.33, 1.14, 38.56], [3.9, 0.67, 38.29], [2.85, 2.61, 38.17], [3.44, 4.55, 37.48], [0.75, 5.61, 37.44], [0.17, 0.92, 36.75], [1.22, 2.87, 36.63], [4.02, 2.39, 36.36], [5.07, 4.34, 36.23], [4.48, 6.28, 35.54], [1.8, 0.7, 35.51], [2.38, 2.65, 34.82], [1.33, 4.59, 34.7], [3.9, 4.12, 34.42], [2.85, 6.06, 34.3], [3.44, 1.37, 33.61], [0.75, 2.43, 33.58], [0.17, 4.37, 32.89], [1.22, 6.32, 32.76], [4.02, 5.84, 32.49], [5.07, 1.15, 32.36], [4.48, 3.09, 31.68], [1.8, 4.15, 31.64], [2.4, 6.1, 30.95], [1.33, 1.41, 30.81], [3.91, 0.93, 30.54], [2.85, 2.89, 30.42], [3.44, 4.82, 29.75], [0.82, 5.89, 29.63], [0.15, 1.2, 29.0], [1.26, 3.08, 28.84], [4.02, 2.65, 28.62], [5.09, 4.58, 28.47], [4.43, 6.52, 27.87], [1.59, 1.03, 27.44], [2.46, 2.92, 26.95], [1.26, 4.81, 26.99], [3.86, 4.42, 26.73], [2.75, 6.19, 26.73], [3.93, 1.74, 26.01]], "largest_force_eV_per_A": 0.061}, "notes_on_the_results": {"warnings": ["HfO₂'s bare levels, and so the dipole, are those of its partly filled plane, and may be far from a real surface's. So may the line-up, where the crystals hardly bond."]}, "run_times": ["structure search with the learned potential PET-MAD and D3 (116 atoms): 211 s on 16 vCPUs (Intel Xeon).", "r²SCAN+rVV10 potentials and edges of a bulk crystal in our DFT code, 2 runs (8 to 12 atoms): 5 to 13 s each on 16 vCPUs (AMD EPYC).", "HSE06 band edges of a bulk crystal in our DFT code, 2 runs (8 to 12 atoms): 9 s each on 16 vCPUs (AMD EPYC).", "r²SCAN+rVV10 relaxation of a slab in our DFT code, 3 runs (56 to 116 atoms): 40 to 383 s each on 16 vCPUs (AMD EPYC, Intel Xeon).", "r²SCAN+rVV10 single point of a slab in our DFT code, 3 runs (56 to 116 atoms): 23 to 128 s each on 16 vCPUs (AMD EPYC)."]}